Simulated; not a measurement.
{"material": "F-43m DyNiSb(110) on I-42d ZnGeAs₂(110)", "family": "junctions of semiconductors and insulators", "design": {"substrate": "ZnGeAs2", "film": "DyNiSb", "fit": 1}, "method": "One abrupt interface between two stoichiometric slabs in vacuum, at 0 K, with the film strained to the substrate. Indices are on the axes of each space group's standard setting. Each crystal was relaxed beforehand in r²SCAN+rVV10 in VASP. The learned potential PET-MAD ranked its faces and endings, and with D3 chose the arrangement, and but for magnetic metals and some other magnets set the film's thinning and inner displacements and each slab's far face, which DFT holds as they are. r²SCAN+rVV10 in our DFT code (PAW, 480 eV, dipole correction) relaxed up to 6 Å on each side of the interface, and the same atoms of each slab alone, for up to three pairs of endings. The values are those of the pair with the highest work of separation less the cost of its two cuts, which is the potential's less what the bare slabs gain in DFT. Band edges are those of the unstrained bulk crystals in HSE06, plus any spin–orbit shift from r²SCAN in VASP, lined up by the atoms' potentials in each slab's middle, and followed to the interface along any field there.", "check_against_measurements": {"summary": "The valence offsets were compared with published measurements on 103 pairs, whatever face was measured, and the conduction offsets on 40, many of them derived from measured gaps. They were 0.91 and 0.93 eV off (root mean square). Half of the valence offsets were within 0.38 eV, but 19 missed by over 1 eV, and the worst by 3.9 eV. Sorted afterwards, those with a face that is said to be made neutral by a partly filled plane, or with a warning of a field, did no better than predicting no change, and those with a gap of over 6 eV were about 1.2 eV off. The work and the dipole are unchecked. About a fifth of the library was added after this comparison: most of its magnets, ordered alloys and semimetals, every crystal of over 24 atoms, and those with Pr, Nd or a noble gas.", "properties": {"valence offset": {"bar": "missed, with a mean error in a change of 0.92 eV, against a bar of 0.35 and 1.76 for predicting no change", "least_change_taken_as_resolved": "0.95 eV"}, "conduction offset": {"bar": "missed, with a mean error in a change of 0.70 eV, against a bar of 0.35 and 1.42 for predicting no change", "least_change_taken_as_resolved": "0.95 eV"}}}, "known_limit": "Where our DFT code holds a lanthanide's 4f shell in the core, it uses pslibrary's PAW files with an added f projector. That projector was set by agreement with VASP, so a repeat in VASP isn't wholly independent. Our DFT code often warns that a k-mesh, which is shifted off Γ, lacks the crystal's symmetry. For 107 bulk crystals with that warning, the HSE06 gaps were within 0.1 eV of VASP's. Its effect on the slabs is untested.", "warnings": ["The 4f electrons of Dy are held in the core, as for a trivalent atom, by pslibrary's PAW files with an added f projector that was set by agreement with VASP.", "Nothing tests how far the two crystals would react in time, or whether this interface could be grown. Other faces, endings or oxygen contents can give very different values."], "caution": "Some of these results are doubtful; see the notes after them.", "substrate": {"formula": "ZnGeAs2", "space_group": "I-42d", "lattice_lengths_A": [5.655, 5.655, 11.166], "face": "(110)", "cells_in_the_ending": 1, "outer_planes_before_relaxing": "ZnGeAs₂, ZnGeAs₂ at 2.0 Å", "on_the_relaxed_bare_face": "each element's outermost atom lies at a depth of 0.0 Å for As, 0.8 Å for Zn and 0.8 Å for Ge", "hse06_gap_eV": 1.02, "r2scan_rvv10_gap_without_spin_orbit_coupling_eV": 0.65, "spin_orbit_coupling_included": true, "bare_ionisation_energy_eV": 5.14, "bare_electron_affinity_eV": 4.12}, "film": {"formula": "DyNiSb", "space_group": "F-43m", "lattice_lengths_A": [6.294, 6.294, 6.294], "face": "(110)", "cells_in_the_ending": 1, "outer_planes_before_relaxing": "DyNiSb, DyNiSb at 2.2 Å", "on_the_relaxed_bare_face": "each element's outermost atom lies at a depth of 0.0 Å for Sb, 0.1 Å for Dy and 0.3 Å for Ni", "note": "The lattice lengths are the unstrained crystal's, and the bare levels the strained film's.", "hse06_gap_eV": 0.43, "r2scan_rvv10_gap_without_spin_orbit_coupling_eV": 0.41, "spin_orbit_coupling_included": true, "bare_ionisation_energy_eV": 3.96, "bare_electron_affinity_eV": 3.52}, "fit": "3 cells of DyNiSb(110) on 2 of ZnGeAs₂(110), with [1-1-2] along [1-10], in 89.3 Å² and 186 atoms; the film is strained by +3.8% and +2.4% in the plane and −1.9% along its normal", "values": {"valence_offset_eV": 0.07, "conduction_offset_eV": -0.52, "work_of_separation_J_per_m2": 1.47, "shortest_distance_across_A": 2.39, "interface_dipole_eV": -1.12, "alignment": "between types I and II, as the two valence edges are nearly level"}, "standard_errors": {}, "definitions": {"valence_offset_eV": "The film's valence edge less the substrate's.", "conduction_offset_eV": "The film's conduction edge less the substrate's.", "work_of_separation_J_per_m2": "The energy to part the interface into two relaxed slabs, with the film still strained.", "shortest_distance_across_A": "The shortest distance between an atom of the substrate and one of the film.", "interface_dipole_eV": "How far joining raises the film's levels against the substrate's, from where a common vacuum level puts them."}, "search": ["the learned potential PET-MAD, with D3's dispersion, relaxed 32 placings, and has a work of separation of 1.56 J/m² for this one", "ZnGeAs₂ ends, before relaxing and in one cell of its face, in ZnGeAs₂, ZnGeAs₂ at 2.0 Å", "DyNiSb ends, before relaxing and in one cell of its face, in DyNiSb, DyNiSb at 2.2 Å", "the potential has no spin, and was given Y in place of Dy"], "other_endings": [], "bonding": "shortest distance across 2.39 Å (Ni–Ge, the film's atom first); contacts within 1.17 times their covalent radii and 0.7 Å of both atoms' shortest: Ni–Ge 2.2 per nm² at 2.39–2.41 Å, Ni–As 1.1 per nm² at 2.39 Å, Sb–Zn 2.2 per nm² at 2.74–2.80 Å, Dy–Ge 2.2 per nm² at 2.75–3.02 Å, Sb–As 1.1 per nm² at 2.80 Å, Dy–As 5.6 per nm² at 2.85–3.19 Å, Dy–Zn 1.1 per nm² at 3.31 Å", "structure": {"cell_A": [[4.657, 6.502, 0.0], [-9.078, 6.502, 0.0], [0.0, 0.0, 57.6]], "symbols": "As Zn Ge As As Zn Ge As As Zn Ge As As Zn Ge As As Zn Ge As As Zn Ge As As Zn Ge As As Zn Ge As As Zn Ge As As Zn Ge As As Zn Ge As As Zn Ge As As Zn Ge As As Zn Ge As As Zn Ge As As Zn Ge As As Zn Ge As As Zn Ge As As Zn Ge As As Zn Ge As As Zn Ge As As Zn Ge As As Zn Ge As As Zn Ge As Dy Ni Sb Dy Ni Sb Dy Ni Sb Dy Ni Sb Dy Ni Sb Dy Ni Sb Dy Ni Sb Dy Ni Sb Dy Ni Sb Dy Ni Sb Dy Ni Sb Dy Ni Sb Dy Ni Sb Dy Ni Sb Dy Ni Sb Dy Ni Sb Dy Ni Sb Dy Ni Sb Dy Ni Sb Dy Ni Sb Dy Ni Sb Dy Ni Sb Dy Ni Sb Dy Ni Sb Dy Ni Sb Dy Ni Sb Dy Ni Sb Dy Ni Sb Dy Ni Sb Dy Ni Sb", "substrate_atoms": 96, "positions_from_the_learned_potential_A": [[1.35, 3.98, 6.65], [-0.75, 3.07, 7.42], [-5.36, 6.15, 7.44], [-3.23, 7.16, 6.88], [-6.75, 7.35, 8.99], [2.26, 3.31, 8.87], [-9.04, 6.49, 8.98], [-4.47, 10.55, 9.02], [-3.32, 7.3, 11.0], [-5.63, 6.5, 11.02], [-1.12, 3.24, 11.01], [1.19, 4.05, 10.98], [-4.45, 10.56, 13.0], [-9.08, 6.5, 13.0], [-6.75, 9.75, 13.0], [-6.78, 7.32, 13.0], [1.2, 4.07, 15.0], [-1.11, 3.25, 15.0], [-5.64, 6.5, 15.0], [-3.35, 7.31, 15.0], [-6.78, 7.31, 17.0], [2.33, 3.25, 17.0], [-9.08, 6.5, 17.0], [-4.45, 10.57, 17.0], [-3.34, 7.32, 19.0], [1.22, 6.5, 19.0], [-1.11, 3.25, 19.0], [1.19, 4.06, 19.0], [-4.45, 10.56, 21.0], [0.0, 0.0, 21.0], [2.33, 3.25, 21.0], [-6.78, 7.32, 21.0], [1.2, 4.07, 22.99], [-1.11, 3.25, 23.0], [-5.64, 6.5, 23.0], [-3.35, 7.31, 23.0], [-6.82, 7.33, 25.0], [2.24, 3.26, 25.04], [4.62, 6.51, 25.02], [-4.55, 10.57, 24.86], [-3.38, 7.25, 26.96], [1.17, 6.57, 27.11], [-1.07, 3.24, 27.1], [1.21, 4.16, 27.06], [-4.1, 10.62, 28.63], [-8.55, 6.56, 28.81], [-6.46, 10.09, 29.01], [-6.37, 7.66, 29.21], [-5.52, 3.98, 6.65], [-2.96, 9.57, 7.42], [1.51, 6.15, 7.44], [3.64, 7.16, 6.88], [0.11, 7.35, 8.99], [-4.6, 3.31, 8.87], [-2.17, 6.49, 8.98], [-2.26, 4.05, 9.02], [3.54, 7.3, 11.0], [1.24, 6.5, 11.02], [-3.33, 9.74, 11.01], [-1.02, 10.55, 10.98], [-2.24, 4.06, 13.0], [-2.21, 6.5, 13.0], [-4.54, 3.25, 13.0], [0.09, 7.32, 13.0], [-5.67, 4.07, 15.0], [-3.32, 9.75, 15.0], [1.22, 6.5, 15.0], [3.52, 7.31, 15.0], [0.09, 7.31, 17.0], [-4.54, 3.25, 17.0], [-2.21, 6.5, 17.0], [-2.24, 4.07, 17.0], [-1.13, 0.81, 19.0], [-5.64, 6.5, 19.0], [-3.32, 9.75, 19.0], [-1.02, 10.56, 19.0], [-2.24, 4.06, 21.0], [-2.21, 6.5, 21.0], [-4.54, 3.25, 21.0], [0.09, 7.32, 21.0], [-5.67, 4.07, 22.99], [-3.32, 9.75, 23.0], [1.22, 6.5, 23.0], [3.52, 7.31, 23.0], [0.11, 7.33, 25.01], [-4.44, 3.26, 24.94], [-2.19, 6.47, 25.0], [-2.15, 4.04, 25.04], [-1.09, 0.8, 27.11], [-5.77, 6.59, 27.07], [-3.26, 9.66, 26.66], [-5.7, 4.12, 26.82], [-2.39, 3.86, 29.08], [-2.37, 6.31, 29.05], [-0.6, 9.88, 29.06], [-0.14, 7.29, 29.06], [2.86, 5.91, 50.88], [0.5, 1.1, 50.7], [-1.77, 2.6, 50.95], [0.53, 2.7, 48.7], [2.83, 4.31, 48.71], [0.57, 5.91, 48.72], [2.85, 5.94, 46.5], [0.57, 7.53, 46.5], [-1.76, 2.67, 46.5], [0.53, 2.69, 44.32], [2.82, 4.28, 44.32], [-3.93, 12.42, 44.32], [2.85, 5.94, 42.14], [0.49, 1.03, 42.14], [-1.76, 2.67, 42.13], [0.53, 2.69, 39.95], [2.82, 4.28, 39.95], [-3.93, 12.42, 39.95], [2.85, 5.94, 37.77], [0.49, 1.03, 37.77], [-1.76, 2.67, 37.77], [0.55, 2.69, 35.6], [2.83, 4.27, 35.6], [-3.91, 12.44, 35.58], [2.83, 5.99, 33.48], [0.53, 1.06, 33.37], [-1.64, 2.7, 33.39], [0.57, 2.48, 30.95], [2.66, 4.33, 31.28], [-4.08, 12.27, 31.39], [-1.72, 5.91, 50.88], [0.58, 7.6, 50.7], [-1.69, 9.1, 50.95], [0.61, 9.2, 48.7], [-1.75, 4.31, 48.71], [-4.01, 5.91, 48.72], [-1.72, 5.94, 46.5], [-4.01, 7.53, 46.5], [-1.68, 9.17, 46.5], [0.6, 9.19, 44.32], [-1.76, 4.28, 44.32], [0.57, 5.92, 44.32], [-1.72, 5.94, 42.14], [0.57, 7.53, 42.14], [-1.68, 9.17, 42.13], [0.6, 9.19, 39.95], [-1.76, 4.28, 39.95], [0.57, 5.92, 39.95], [-1.72, 5.94, 37.77], [0.57, 7.53, 37.77], [-1.68, 9.17, 37.77], [0.6, 9.2, 35.56], [-1.75, 4.26, 35.61], [0.55, 5.92, 35.62], [-1.75, 5.95, 33.47], [0.51, 7.47, 33.43], [-1.72, 9.17, 33.31], [0.78, 9.05, 31.29], [-1.62, 4.27, 31.28], [0.53, 5.74, 31.33], [-6.3, 5.91, 50.88], [-4.0, 7.6, 50.7], [-6.27, 9.1, 50.95], [-3.97, 9.2, 48.7], [-1.67, 10.81, 48.71], [-3.93, 12.41, 48.72], [-6.3, 5.94, 46.5], [0.49, 1.03, 46.5], [-6.26, 9.17, 46.5], [-3.97, 9.19, 44.32], [-1.68, 10.78, 44.32], [-4.01, 5.92, 44.32], [-6.3, 5.94, 42.14], [-4.01, 7.53, 42.14], [-6.26, 9.17, 42.13], [-3.97, 9.19, 39.95], [-1.68, 10.78, 39.95], [-4.01, 5.92, 39.95], [-6.3, 5.94, 37.77], [-4.01, 7.53, 37.77], [-6.26, 9.17, 37.77], [-3.98, 9.21, 35.56], [-1.68, 10.78, 35.56], [-4.04, 5.94, 35.59], [-6.29, 5.93, 33.34], [-4.03, 7.57, 33.36], [-6.31, 9.18, 33.33], [-4.1, 9.02, 30.99], [-1.4, 10.68, 31.16], [-3.94, 5.85, 31.29]], "relaxed_positions_A": [[1.35, 3.98, 6.65], [-0.75, 3.07, 7.42], [-5.36, 6.15, 7.44], [-3.23, 7.16, 6.88], [-6.75, 7.35, 8.99], [2.26, 3.31, 8.87], [-9.04, 6.49, 8.98], [-4.47, 10.55, 9.02], [-3.32, 7.3, 11.0], [-5.63, 6.5, 11.02], [-1.12, 3.24, 11.01], [1.19, 4.05, 10.98], [-4.45, 10.56, 13.0], [-9.08, 6.5, 13.0], [-6.75, 9.75, 13.0], [-6.78, 7.32, 13.0], [1.2, 4.07, 15.0], [-1.11, 3.25, 15.0], [-5.64, 6.5, 15.0], [-3.35, 7.31, 15.0], [-6.78, 7.31, 17.0], [2.33, 3.25, 17.0], [-9.08, 6.5, 17.0], [-4.45, 10.57, 17.0], [-3.34, 7.32, 19.0], [1.22, 6.5, 19.0], [-1.11, 3.25, 19.0], [1.19, 4.06, 19.0], [-4.45, 10.56, 21.0], [0.0, 0.0, 21.0], [2.33, 3.25, 21.0], [-6.78, 7.32, 21.0], [1.2, 4.07, 22.99], [-1.11, 3.25, 23.0], [-5.64, 6.5, 23.0], [-3.35, 7.31, 23.0], [-6.83, 7.33, 24.99], [2.24, 3.27, 25.05], [4.62, 6.5, 25.02], [-4.54, 10.57, 24.88], [-3.41, 7.27, 26.95], [1.16, 6.59, 27.12], [-1.08, 3.25, 27.12], [1.2, 4.17, 27.06], [-4.14, 10.61, 28.69], [-8.56, 6.57, 28.8], [-6.52, 10.06, 29.02], [-6.34, 7.63, 29.26], [-5.52, 3.98, 6.65], [-2.96, 9.57, 7.42], [1.51, 6.15, 7.44], [3.64, 7.16, 6.88], [0.11, 7.35, 8.99], [-4.6, 3.31, 8.87], [-2.17, 6.49, 8.98], [-2.26, 4.05, 9.02], [3.54, 7.3, 11.0], [1.24, 6.5, 11.02], [-3.33, 9.74, 11.01], [-1.02, 10.55, 10.98], [-2.24, 4.06, 13.0], [-2.21, 6.5, 13.0], [-4.54, 3.25, 13.0], [0.09, 7.32, 13.0], [-5.67, 4.07, 15.0], [-3.32, 9.75, 15.0], [1.22, 6.5, 15.0], [3.52, 7.31, 15.0], [0.09, 7.31, 17.0], [-4.54, 3.25, 17.0], [-2.21, 6.5, 17.0], [-2.24, 4.07, 17.0], [-1.13, 0.81, 19.0], [-5.64, 6.5, 19.0], [-3.32, 9.75, 19.0], [-1.02, 10.56, 19.0], [-2.24, 4.06, 21.0], [-2.21, 6.5, 21.0], [-4.54, 3.25, 21.0], [0.09, 7.32, 21.0], [-5.67, 4.07, 22.99], [-3.32, 9.75, 23.0], [1.22, 6.5, 23.0], [3.52, 7.31, 23.0], [0.1, 7.32, 25.02], [-4.43, 3.25, 24.93], [-2.2, 6.47, 25.0], [-2.15, 4.04, 25.04], [-1.09, 0.81, 27.1], [-5.79, 6.58, 27.05], [-3.26, 9.68, 26.7], [-5.68, 4.12, 26.83], [-2.39, 3.93, 29.09], [-2.39, 6.39, 29.02], [-0.54, 9.93, 29.07], [-0.12, 7.3, 29.09], [2.86, 5.9, 50.86], [0.51, 1.09, 50.68], [-1.76, 2.59, 50.93], [0.53, 2.69, 48.68], [2.83, 4.3, 48.68], [0.57, 5.9, 48.7], [2.86, 5.93, 46.48], [0.58, 7.52, 46.48], [-1.76, 2.66, 46.48], [0.53, 2.68, 44.3], [2.83, 4.27, 44.3], [-3.93, 12.41, 44.3], [2.86, 5.93, 42.12], [0.5, 1.02, 42.12], [-1.76, 2.66, 42.11], [0.53, 2.68, 39.93], [2.83, 4.27, 39.93], [-3.93, 12.41, 39.93], [2.86, 5.93, 37.75], [0.5, 1.02, 37.75], [-1.76, 2.66, 37.75], [0.55, 2.68, 35.59], [2.84, 4.26, 35.59], [-3.91, 12.42, 35.57], [2.82, 5.97, 33.48], [0.52, 1.04, 33.39], [-1.65, 2.67, 33.41], [0.58, 2.5, 31.04], [2.69, 4.32, 31.3], [-4.04, 12.27, 31.41], [-1.72, 5.9, 50.86], [0.59, 7.59, 50.68], [-1.69, 9.09, 50.93], [0.61, 9.19, 48.68], [-1.75, 4.3, 48.68], [-4.01, 5.9, 48.7], [-1.72, 5.93, 46.48], [-4.0, 7.52, 46.48], [-1.68, 9.16, 46.48], [0.61, 9.18, 44.3], [-1.75, 4.27, 44.3], [0.57, 5.91, 44.3], [-1.72, 5.93, 42.12], [0.58, 7.52, 42.12], [-1.68, 9.16, 42.11], [0.61, 9.18, 39.93], [-1.75, 4.27, 39.93], [0.57, 5.91, 39.93], [-1.72, 5.93, 37.75], [0.58, 7.52, 37.75], [-1.68, 9.16, 37.75], [0.6, 9.18, 35.54], [-1.75, 4.25, 35.61], [0.56, 5.9, 35.61], [-1.73, 5.94, 33.47], [0.54, 7.45, 33.43], [-1.7, 9.16, 33.3], [0.79, 9.05, 31.3], [-1.6, 4.23, 31.32], [0.52, 5.75, 31.33], [-6.3, 5.9, 50.86], [-3.99, 7.59, 50.68], [-6.26, 9.09, 50.93], [-3.97, 9.19, 48.68], [-1.67, 10.8, 48.68], [-3.93, 12.41, 48.7], [-6.3, 5.93, 46.48], [0.5, 1.02, 46.48], [-6.26, 9.16, 46.48], [-3.97, 9.18, 44.3], [-1.67, 10.77, 44.3], [-4.01, 5.91, 44.3], [-6.3, 5.93, 42.12], [-4.0, 7.52, 42.12], [-6.26, 9.16, 42.11], [-3.97, 9.18, 39.93], [-1.67, 10.77, 39.93], [-4.01, 5.91, 39.93], [-6.3, 5.93, 37.75], [-4.0, 7.52, 37.75], [-6.26, 9.16, 37.75], [-3.97, 9.19, 35.55], [-1.67, 10.77, 35.56], [-4.03, 5.92, 35.58], [-6.28, 5.92, 33.35], [-4.02, 7.54, 33.38], [-6.3, 9.17, 33.36], [-4.09, 9.02, 31.05], [-1.37, 10.69, 31.18], [-3.93, 5.85, 31.3]], "largest_force_eV_per_A": 0.042}, "notes_on_the_results": {"warnings": ["In the slab of DyNiSb, the elements' potentials have shifted from the bulk's by amounts that differ by 0.36 eV, and their mean places its edges.", "The joined cell has next to no gap in r²SCAN, so the offsets depend on how the states there are filled."]}, "run_times": ["structure search with the learned potential PET-MAD and D3 (186 atoms): 378 s on 16 vCPUs (AMD EPYC).", "r²SCAN+rVV10 potentials and edges of a bulk crystal in our DFT code, 2 runs (3 to 8 atoms): 6 to 7 s each on 16 vCPUs (AMD EPYC, Intel Xeon).", "HSE06 band edges of a bulk crystal in our DFT code (8 atoms): 28 s on 16 vCPUs (Intel Xeon).", "HSE06 band edges of a bulk crystal in our DFT code (3 atoms): 20 s on 16 vCPUs (AMD EPYC).", "r²SCAN+rVV10 relaxation of a slab in our DFT code, 3 runs (90 to 186 atoms): 102 to 1,452 s each on 16 vCPUs (AMD EPYC, Intel Xeon).", "r²SCAN+rVV10 single point of a slab in our DFT code, 3 runs (90 to 186 atoms): 53 to 883 s each on 16 vCPUs (AMD EPYC, Intel Xeon)."]}